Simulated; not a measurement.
{"formula": "BaZrSi2O7", "space_group": "P2_1/c", "property": "lattice thermal conductivity", "of": {"temperature_K": 300}, "method": {"name": "the phonons' Boltzmann equation with three-phonon, four-phonon and isotope scattering, and wave-like tunnelling between branches, on forces from r²SCAN", "program": "The DFT code, phono3py 4.13 and FourPhonon 1.3, with our own scripts for the force constants", "known_error": "In our test of r²SCAN near 300 K on 44 crystals that are bonded in three dimensions, it lay typically 13% above single crystals' measured values and 50% above polycrystals', and one in ten was off by a factor of 2."}, "notes": ["The crystal is taken as perfectly ordered, and any mixing of its elements on one kind of site, as in a solid solution, would usually lower the conductivity, and greatly if their masses differ widely.", "The conductivity is a mean over directions, for the perfect lattice as it is at 0 K, whether or not that survives to this temperature.", "The force constants were fitted to the forces in 70 randomly displaced supercells, with Born charges found by perturbation theory with r²SCAN.", "The strongest bonds set the cubic forces' share, which says little of a loosely held atom.", "The carriers' medians are weighted by the heat that each mode carries, and that of the free path needn't be the product of the other two. These medians follow whichever modes still carry the heat, so more scattering can raise them.", "Branches are counted from the lowest at each wavevector.", "The phonons' mesh has 125 wavevectors, and a listed mode's share of the heat is that of all its equivalent wavevectors together. The modes nearest Γ also stand for the longer waves that the mesh misses, so their shares, and those of the lowest frequencies, depend on the mesh.", "Tunnelling between branches is in the conductivity, and is left out of the shares of the heat and of the medians.", "Wavevectors q are in the reciprocal axes of the conventional cell.", "The remaining notes are on the crystal's structure and ground state.", "The gap in r²SCAN is typically 20 to 30% too narrow, by our tests."], "structure": {"cell": {"a": 7.942, "b": 8.282, "c": 10.142, "beta": 111.84}, "sites": [["Ba", "4e", 0.2199, 0.0251, 0.1995], ["Zr", "4e", 0.2432, 0.0131, 0.7539], ["Si", "4e", 0.1752, 0.7114, 0.9589], ["Si", "4e", 0.4452, 0.2448, 0.5454], ["O", "4e", 0.0191, 0.6014, 0.8463], ["O", "4e", 0.1443, 0.5996, 0.4082], ["O", "4e", 0.1879, 0.6946, 0.1209], ["O", "4e", 0.3134, 0.2216, 0.8833], ["O", "4e", 0.3441, 0.1358, 0.6258], ["O", "4e", 0.3673, 0.6504, 0.9451], ["O", "4e", 0.4934, 0.5877, 0.3671]], "relaxed_in": "r²SCAN", "starting_structure": "a guess, made by putting other elements into another crystal's structure, and relaxing or resizing it with learned potentials"}, "values": {"conductivity_W_per_m_K": 3.2, "conductivity_by_axis_W_per_m_K": {"a": 3.2, "b": 3.0, "c": 3.4}, "isotopically_pure_conductivity_W_per_m_K": 3.2, "conductivity_in_100_nm_grains_W_per_m_K": 2.2, "conductivity_by_axis_within_one_100_nm_grain_W_per_m_K": {"a": 2.3, "b": 2.0, "c": 2.3}, "frequency_below_which_heat_is_carried_in_100_nm_grains_cm-1": {"50%": 59, "90%": 224}, "percent_of_heat_by_the_lowest_three_branches_in_100_nm_grains": 51, "lattice_thermal_diffusivity_mm2_per_s": 1.6, "isochoric_heat_capacity_MJ_per_m3_K": 2.03, "heat_carriers": {"median_free_path_nm": 55, "median_speed_km_per_s": 2.9, "median_lifetime_ps": 16, "percent_of_heat_capacity_that_carries_half_the_heat": 0.39}, "frequency_below_which_heat_is_carried_cm-1": {"50%": 47, "90%": 170}, "percent_of_heat_by_frequency_cm-1": {"0 to 50": 54, "50 to 100": 25, "100 to 150": 9, "150 to 200": 4, "200 to 250": 3, "250 to 300": 1, "over 300": 4}, "percent_of_heat_by_branch": {"1": 29, "2": 26, "3": 11, "4": 4, "5": 2, "6": 1, "7 to 132": 27}, "modes_that_carry_the_most_heat": [{"branch": 1, "at": "q = (1/5, 0, 0)", "equivalent_wavevectors": 2, "frequency_cm-1": 30, "speed_km_per_s": 3.5, "lifetime_ps": 55, "percent_of_heat": 4.9}, {"branch": 1, "at": "q = (0, 1/5, 0)", "equivalent_wavevectors": 2, "frequency_cm-1": 27, "speed_km_per_s": 3.3, "lifetime_ps": 51, "percent_of_heat": 3.9}, {"branch": 2, "at": "q = (0, 0, 1/5)", "equivalent_wavevectors": 2, "frequency_cm-1": 32, "speed_km_per_s": 4.2, "lifetime_ps": 35, "percent_of_heat": 3.7}, {"branch": 3, "at": "q = (0, 0, 1/5)", "equivalent_wavevectors": 2, "frequency_cm-1": 45, "speed_km_per_s": 5.7, "lifetime_ps": 19, "percent_of_heat": 3.6}, {"branch": 2, "at": "q = (1/5, 0, 0)", "equivalent_wavevectors": 2, "frequency_cm-1": 30, "speed_km_per_s": 3.1, "lifetime_ps": 49, "percent_of_heat": 3.5}, {"branch": 1, "at": "q = (0, 0, 1/5)", "equivalent_wavevectors": 2, "frequency_cm-1": 20, "speed_km_per_s": 2.9, "lifetime_ps": 70, "percent_of_heat": 3.3}, {"branch": 3, "at": "q = (0, 1/5, 0)", "equivalent_wavevectors": 2, "frequency_cm-1": 46, "speed_km_per_s": 5.3, "lifetime_ps": 16, "percent_of_heat": 3.2}, {"branch": 2, "at": "q = (1/5, 1/5, 0)", "equivalent_wavevectors": 4, "frequency_cm-1": 48, "speed_km_per_s": 3.7, "lifetime_ps": 19, "percent_of_heat": 3.1}], "heat_capacity_weighted_anharmonic_linewidth_percent_of_frequency": 1.5, "cubic_forces_at_classical_thermal_displacements_percent_of_harmonic": 14, "four_phonon_percent_of_heat_carrying_phonons_scattering": 7, "tunnelling_percent_of_conductivity": 12}, "ground_state": {"method": "r²SCAN", "program": "dft", "energy_above_hull_meV_per_atom": 0, "magnetic_order": "none"}, "notes_on_the_results": {"notes": ["The conductivity would be 7% higher without four-phonon scattering, and unchanged in the relaxation-time approximation.", "Our own correction for the longest sound waves, which phono3py's mesh samples poorly, gives 19% of the conductivity.", "The grains' walls are taken to scatter every phonon. The conductivity in grains includes 0.39 W/(m K) of tunnelling, which was calculated again with the walls' scattering added to the modes' widths. The values by axis within one grain include tunnelling.", "Tunnelling isn't calculated again for the mean values without four-phonon scattering and with one isotope of each element, but is held at 0.39 W/(m K).", "By the fitted force constants, the lowest optical mode at Γ is 63 cm⁻¹, with 84% of its kinetic energy on Ba and 12% on O; and the lowest mode of the waves that double the cell, at q = (0, 0, 1/2), is 46 cm⁻¹, moving the atoms mostly along a, with 48% of its kinetic energy on Ba, 22% on O, 19% on Zr and 11% on Si. A mode can be low because its atoms are heavy, so these shares needn't show which atom is held most loosely.", "A separate calculation of its harmonic spectrum, by frozen waves, found no imaginary mode at its own wavevectors."]}, "run_times": {"this_property": ["Drawing of randomly displaced supercells: 6 s on 4 vCPUs (AMD EPYC).", "r²SCAN single point, 74 runs: from 11 s (132 atoms, 4 k-points) to 1.9 min (220 atoms, 4 k-points) on 16 vCPUs, summing to 46 min.", "r²SCAN DFPT permittivity and Born charges with their ground state (44 atoms, 16 k-points, further k-points of its own for the field's response): 64 s on 16 vCPUs (Intel Xeon).", "phono3py and FourPhonon, phonon Boltzmann transport with three-phonon scattering and randomly sampled four-phonon processes, after a fit of force constants to given forces (44 atoms, 125 three-phonon q-points): 17 min on 16 vCPUs (Intel Xeon).", "Together these used 17 vCPU-hours."]}}